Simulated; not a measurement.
{"formula": "Ba5Sb3F", "space_group": "I4/mcm", "property": "surface energy and band edges", "of": {"face": "(1 0 1)", "termination": "half a plane of Ba, with Ba at 0.09 Å and Sb at 1.21 Å beneath it as cut"}, "method": {"name": "r²SCAN+rVV10 on a slab", "program": "dft"}, "notes": ["The cut leaves half of one plane on each side, and a face that ends in a whole plane can have very different values.", "The slab is bare and stoichiometric. A learned potential (PET-OMat) chose its cut and starting positions, from which r²SCAN+rVV10 relaxed it, with its middle held.", "The values leave out spin–orbit coupling.", "The remaining notes are on the crystal's structure and ground state.", "Without spin–orbit coupling, a narrow gap in r²SCAN+rVV10 of a compound of Sb, Te, Hg or Tl can be too wide as well as too narrow.", "With spin–orbit coupling a gap in r²SCAN+rVV10 is usually too narrow, so it needn't be nearer the real one than the gap without."], "caution": "Some of these results are doubtful; see the notes after them.", "values": {"surface_energy_J_per_m2": null, "ionisation_energy_eV": null, "electron_affinity_eV": null}, "structure": {"cell": {"a": 9.401, "c": 15.391}, "sites": [["Ba", "4c", 0, 0, 0], ["Ba", "16l", 0.1532, 0.6532, 0.1426], ["Sb", "4a", 0, 0, 0.25], ["Sb", "8h", 0.3488, 0.8488, 0], ["F", "4b", 0, 0.5, 0.25]], "relaxed_in": "r²SCAN+rVV10", "starting_structure": "a guess, made by putting other elements into another crystal's structure, and relaxing or resizing it with learned potentials", "slab": {"atoms": 72, "thickness_A": 16.0, "surface_cell": {"a": 10.17, "b": 16.74, "gamma": 95.1}}}, "ground_state": {"method": "r²SCAN+rVV10", "program": "dft", "energy_above_hull_meV_per_atom": 0, "magnetic_order": "none"}, "notes_on_the_results": {"notes": ["More than 3.5 Å below the face, neighbouring atoms move 0.5 Å against each other as the slab relaxes, so it may no longer be a piece of this crystal. So its figures are unreliable, and none is given as a value.", "The cut breaks 13.0 Ba–Sb (3.57 to 3.93 Å) and 2.4 Ba–F (2.62 Å) bonds per nm², besides 7.1 Ba–Ba (4.07 to 4.19 Å) contacts, for the two new faces together."], "on_the_method": {"known_error": "None applies, since it gives no value."}}, "run_times": {"this_property": ["The learned potential PET-OMat, first guess at the structure, which DFT may not use (18 atoms): 7 s on 4 vCPUs (AMD EPYC).", "The learned potential PET-OMat, screening and relaxations of candidate slabs, 3 runs (at most 128 atoms): from 66 s (1 face) to 7.4 min (13 faces) on 16 vCPUs (AMD EPYC), summing to 11 min.", "r²SCAN+rVV10 single point, 13 runs: from 15 s (36 atoms, 9 k-points, cell with vacuum) to 7.4 min (54 atoms, 36 k-points, cell with vacuum) on 16 vCPUs, summing to 22 min.", "r²SCAN+rVV10 single point, 3 runs (18 atoms): from 46 s (45 k-points) to 72 s (63 k-points) on 4 vCPUs (Intel Xeon), summing to 2.8 min.", "r²SCAN+rVV10 relaxation in a fixed cell, 6 runs (cell with vacuum): from 48 s (54 atoms, 9 k-points, 5 steps) to 3.6 min (72 atoms, 6 k-points, 5 steps) on 16 vCPUs (Intel Xeon), summing to 13 min.", "r²SCAN+rVV10 single point with band energies, 2 runs (9 k-points, cell with vacuum): 1.8 min (54 atoms, bands at 14 k-points) and 8.0 min (72 atoms, bands at 12 k-points) on 16 vCPUs (Intel Xeon).", "r²SCAN+rVV10 single point with band energies (18 atoms, 3×3×3 k-mesh, bands at 1 k-point): 18 s on 4 vCPUs (Intel Xeon).", "HSE06 single point with band energies (18 atoms, 3×3×3 k-mesh, bands at 6 k-points): 25 s on 32 vCPUs (Intel Xeon).", "HSE06 single point, 2 runs (4 k-points, cell with vacuum): 1.7 min (36 atoms) and 7.6 min (54 atoms) on 16 vCPUs (Intel Xeon).", "Together these used 18 vCPU-hours.", "These runs were for 5 cuts of its faces together."]}}